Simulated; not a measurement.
{"series": "Core-level shifts of the host's atoms around a guest on a site of Ga next to Se on a site of As in zinc-blende GaAs", "what_changes": "the guest and the charge, and with them at times the shape or the kind of site", "about": "These values are gathered from the members' own records, and the series may have further members that aren't given here. A pair of members is compared in the methods that have both. The methods disagree on it if two put it in opposite orders, each by more than any stated margin, and it's otherwise too close to tell if one is within that margin. Signs are counted likewise. A percentage is null where the mean size is within the margin. Agreement between methods doesn't show that they're right.", "quantities": [{"quantity": "the As 3d shift of any As that is bonded to H, or else of the defect's own As, or else of the one whose bonds it changes most, or if our count of bonds finds none, of the one within 5.5 Å that has the largest initial-state shift, against its own site in the perfect crystal (or, if it's on none, the mean of the sites), in eV", "methods_and_checks": ["Each is a ΔSCF shift in VASP, with a whole core hole, on r²SCAN's structure in a cell of 216 sites, and is positive for a higher binding energy. A small v is a vacancy. This method missed its lab check: r²SCAN's shifts of hosts' atoms were a mean 56% off those measured for the same bonds at surfaces, at interfaces and in films, mostly too large at charged defects and too small at neutral ones, and its shifts of guests were 89% off. That of Si–H in silicon had the wrong sign, and no metal's line was checked. This PAW file for As freezes the shallow 3d shell that holds the hole, which can put its shifts off, above all beside O or F. With one k-point, atoms that should be alike beside a deep defect in silicon can differ in their places and shifts, and the most shifted of them is the one given. This host's narrow gap probably gives it the same error."], "members": [{"member": "Cu_Ga–Se_As(-1)", "note": "The As is on or near a site of its own, 2.4 Å from the nearest part of the defect, and has 1 Cu at 2.35 Å and 3 Ga at 2.42 to 2.43 Å.", "r²SCAN": -0.69, "HSE06": -0.73, "PBEsol": -0.62}, {"member": "Mg_Ga–Se_As(0)", "note": "The As is on or near a site of its own, 2.5 Å from the nearest part of the defect, and has 3 Ga at 2.42 to 2.43 Å and 1 Mg at 2.53 Å.", "r²SCAN": -0.43, "HSE06": -0.43, "PBEsol": -0.39}], "agreement": {"margin": 0.1, "all methods": {"on_each_member's_sign": {"agree": 2, "disagree": 0}, "on_each_pair's_order": {"agree": 1, "disagree": 0}}, "HSE06 against r²SCAN": {"on_each_member's_sign": {"agree": 2, "disagree": 0}, "on_each_pair's_order": {"agree": 1, "disagree": 0}, "mean_difference": -0.02, "mean_absolute_difference_as_percent_of_the_mean_size": 3.6, "mean_absolute_difference_in_changes_between_members_as_percent_of_their_mean_size": 15.4}, "PBEsol against r²SCAN": {"on_each_member's_sign": {"agree": 2, "disagree": 0}, "on_each_pair's_order": {"agree": 1, "disagree": 0}, "mean_difference": 0.055, "mean_absolute_difference_as_percent_of_the_mean_size": 9.8, "mean_absolute_difference_in_changes_between_members_as_percent_of_their_mean_size": 11.5}}}]}